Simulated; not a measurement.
{"material": "C2/m Ni₃Sn₄(100) on I-42m Cu₂ZnGeS₄(001)", "family": "metals on semiconductors and insulators", "design": {"substrate": "Cu2ZnGeS4", "film": "Ni3Sn4", "fit": 1}, "method": "One abrupt interface between two stoichiometric slabs in vacuum, at 0 K, with the film strained to the substrate. Indices are on the axes of each space group's standard setting. Each crystal was relaxed beforehand in r²SCAN+rVV10 in VASP. The learned potential PET-MAD ranked its faces and endings, and with D3 chose the arrangement, and but for magnetic metals and some other magnets set the film's thinning and inner displacements and each slab's far face, which DFT holds as they are. r²SCAN+rVV10 in our DFT code (PAW, 480 eV, dipole correction) relaxed up to 6 Å on each side of the interface, and the same atoms of each slab alone, for up to three pairs of endings. The values are those of the pair with the highest work of separation less the cost of its two cuts, which is the potential's less what the bare slabs gain in DFT. That pair's bare film is then compared, by its shape, with a table, made once beforehand, of the substrates that this library's calculations relaxed for the same cut of its face. Here the most like of them lies clearly above the lowest in a cell that tiles this one, of those with no more paired anions. So the film is also started from that lowest slab, strained to fit, and relaxed and run in the same way as the search's. It ends 0.37 J/m² lower, so the work of separation, the film's bare levels and the dipole are that film's. Band edges are those of the unstrained bulk crystals in HSE06, plus any spin–orbit shift, lined up by the atoms' potentials in each slab's middle, and followed to the interface along any field there. The spin–orbit shifts of Cu₂ZnGeS₄ are from r²SCAN in VASP.", "check_against_measurements": {"summary": "The barriers were compared with published measurements on 249 pairs, whatever face was measured and with a pair's two barriers related by its measured gap, and were 0.45 eV off for electrons and 0.53 for holes (root mean square), with the largest misses on wide gaps. Their differences between two substrates under one metal beat predicting none, though for electrons only narrowly without the gaps of over 5 eV, but those between two metals on one substrate didn't: they were 0.44 eV off against 0.38, though 70% of those measured at 0.2 eV or more had the right sign. The works were compared with those of 62 pairs, mostly from liquid drops on ceramics or glass and then raised by 28% (the median by which the solid metals' calculated surface energies exceed their liquids' measured surface tensions), and were 0.76 J/m² too high on average, most of all on nitrides, SiC and diamond, and their differences were worse than predicting none (1.04 against 0.54 J/m²). The dipole is unchecked. Where two metals' barriers were calculated to differ by 0.65 eV or more, the measured difference was typically a third of that, so a ranking of metals is the calculation's, and may not hold in real contacts. The 25 electron barriers that were calculated at 0.6 eV or less, with 1.5 eV or more for holes, were 0.5 eV too low on average. About a fifth of the library was added after this comparison: most of its magnets, ordered alloys and semimetals, every crystal of over 24 atoms, and those with Pr, Nd or a noble gas. Eleven electron barriers with those metals, seven of them Cr's, were then 0.77 eV off, or 0.43 without Cr on BN, which was 2.2 eV too low. Three more were stopped unfinished.", "properties": {"electron barrier": {"bar": "missed, with an error in a change of substrate of 0.63 eV, against a bar of 0.40 and 1.31 for predicting no change", "least_change_taken_as_resolved": "0.65 eV"}, "hole barrier": {"bar": "missed, with an error in a change of substrate of 0.80 eV, against a bar of 0.40 and 1.71 for predicting no change", "least_change_taken_as_resolved": "0.8 eV"}}, "failed": {"a barrier's change between two metals on one substrate": "an error of 0.44 eV, against a bar of 0.40 and 0.38 for predicting no change", "work of separation": "an error in a change of 1.04 J/m², against a bar of 0.45 and 0.54 for predicting no change"}}, "known_limit": "Against measurements of liquid metals on crystals with a gap, this method's works of separation did worse than predicting no change. They are those of ideal, clean faces, and can be many times the measured ones, above all on diamond, SiC and nitrides. Our DFT code often warns that a k-mesh, which is shifted off Γ, lacks the crystal's symmetry. For 107 bulk crystals with that warning, the HSE06 gaps were within 0.1 eV of VASP's. Its effect on the slabs is untested.", "warnings": ["Nothing tests how far the two crystals would react in time, or whether this interface could be grown. Other faces, endings or oxygen contents can give very different values."], "caution": "Some of these results are doubtful; see the notes after them.", "substrate": {"formula": "Cu2ZnGeS4", "space_group": "I-42m", "lattice_lengths_A": [5.262, 5.262, 10.58], "face": "(001)", "cells_in_the_ending": 1, "outer_planes_before_relaxing": "Cu, S₂ at 1.3 Å, ZnGe at 2.6 Å (the cut goes through a plane of Cu₂, and leaves it partly filled, with Cu)", "on_the_relaxed_bare_face": "each element's outermost atom lies at a depth of 0.0 Å for Cu, 0.3 Å for S, 1.6 Å for Zn and 1.7 Å for Ge", "hse06_gap_eV": 1.66, "r2scan_rvv10_gap_without_spin_orbit_coupling_eV": 0.8, "spin_orbit_coupling_included": true, "bare_ionisation_energy_eV": 5.42, "bare_electron_affinity_eV": 3.75}, "film": {"formula": "Ni3Sn4", "space_group": "C2/m", "lattice_lengths_A": [12.135, 4.041, 5.201], "face": "(100)", "cells_in_the_ending": 1, "outer_planes_before_relaxing": "Ni, Sn at 0.8 Å, Sn at 2.0 Å, Ni at 2.5 Å", "on_the_relaxed_bare_face": "each element's outermost atom lies at a depth of 0.0 Å for Ni and 0.4 Å for Sn", "note": "The lattice lengths are the unstrained crystal's, and the bare levels the strained film's.", "bare_work_function_eV": 4.4}, "fit": "4 cells of Ni₃Sn₄(100) on 3 of Cu₂ZnGeS₄(001), with [001] along [100], in 83.1 Å² and 176 atoms; the film is strained by +1.2% and −2.3% in the plane and +0.6% along its normal", "values": {"electron_barrier_eV": 0.6, "hole_barrier_eV": 1.06, "work_of_separation_J_per_m2": 1.08, "shortest_distance_across_A": 2.13, "interface_dipole_eV": 0.04}, "standard_errors": {}, "definitions": {"electron_barrier_eV": "The substrate's conduction edge less the Fermi level.", "hole_barrier_eV": "The Fermi level less the substrate's valence edge.", "work_of_separation_J_per_m2": "The energy to part the interface into two relaxed slabs, with the film still strained.", "shortest_distance_across_A": "The shortest distance between an atom of the substrate and one of the film.", "interface_dipole_eV": "How far joining raises the film's levels against the substrate's, from where a common vacuum level puts them."}, "search": ["the learned potential PET-MAD, with D3's dispersion, relaxed 48 placings of 3 pairs of endings, and has a work of separation of 1.58 J/m² for this one, against its own bare slabs", "Cu₂ZnGeS₄ ends, before relaxing and in one cell of its face, in Cu, S₂ at 1.3 Å, ZnGe at 2.6 Å (the cut goes through a plane of Cu₂, and leaves it partly filled, with Cu)", "Ni₃Sn₄ ends, before relaxing and in one cell of its face, in Ni, Sn at 0.8 Å, Sn at 2.0 Å, Ni at 2.5 Å"], "other_endings": ["with Ni₃Sn₄ ending in Sn, Ni at 0.5 Å, Ni at 1.3 Å, Sn at 1.8 Å, the search's own cells rank 0.37 J/m² behind in the same DFT, and that pair was taken no further", "with Ni₃Sn₄ ending in Sn, Ni at 0.8 Å, Sn at 1.7 Å, Sn at 2.9 Å, the search's own cells rank 0.57 J/m² behind in the same DFT, and that pair was taken no further"], "bonding": "shortest distance across 2.13 Å (Ni–S, the film's atom first); contacts within 1.17 times their covalent radii and 0.7 Å of both atoms' shortest: Ni–S 7.2 per nm² at 2.13–2.55 Å, Ni–Cu 6.0 per nm² at 2.50–2.87 Å, Sn–Cu 8.4 per nm² at 2.65–3.02 Å", "structure": {"cell_A": [[5.262, 0.0, 0.0], [0.0, 15.787, 0.0], [0.0, 0.0, 50.4]], "symbols": "Cu S S Zn Ge S S Cu Cu S S Zn Ge S S Cu Cu S S Zn Ge S S Cu Cu S S Zn Ge S S Cu Cu S S Zn Ge S S Cu Cu S S Zn Ge S S Cu Cu S S Zn Ge S S Cu Cu S S Zn Ge S S Cu Cu S S Zn Ge S S Cu Cu S S Zn Ge S S Cu Cu S S Zn Ge S S Cu Cu S S Zn Ge S S Cu Cu S S Zn Ge S S Cu Cu S S Zn Ge S S Cu Cu S S Zn Ge S S Cu Sn Sn Ni Ni Sn Sn Ni Sn Sn Ni Ni Sn Sn Ni Sn Sn Ni Ni Sn Sn Ni Sn Sn Ni Ni Sn Sn Ni Sn Sn Ni Ni Sn Sn Ni Sn Sn Ni Ni Sn Sn Ni Sn Sn Ni Ni Sn Sn Ni Sn Sn Ni Ni Sn Sn Ni", "substrate_atoms": 120, "positions_from_the_learned_potential_A": [[2.62, 0.0, 6.85], [1.22, 1.54, 7.11], [4.03, 3.74, 7.11], [5.26, 0.0, 8.44], [2.63, 2.63, 8.48], [1.36, 3.93, 9.84], [3.9, 1.35, 9.84], [0.0, 2.63, 11.11], [2.63, 0.0, 11.14], [3.99, 3.99, 12.43], [1.28, 1.28, 12.43], [2.63, 2.63, 13.78], [0.0, 0.0, 13.78], [3.99, 1.28, 15.13], [1.28, 3.99, 15.13], [2.63, 0.0, 16.42], [0.0, 2.63, 16.42], [1.36, 1.36, 17.72], [3.91, 3.91, 17.72], [0.0, 0.0, 19.07], [2.63, 2.63, 19.07], [1.36, 3.91, 20.42], [3.91, 1.36, 20.42], [0.0, 2.63, 21.71], [2.63, 0.0, 21.71], [3.99, 3.99, 23.01], [1.28, 1.28, 23.01], [2.63, 2.63, 24.36], [0.0, 0.0, 24.36], [3.99, 1.28, 25.71], [1.28, 3.99, 25.71], [2.65, 15.77, 26.99], [5.25, 2.64, 27.02], [1.39, 1.36, 28.29], [3.97, 3.97, 28.36], [0.12, 15.72, 29.61], [2.69, 2.63, 29.65], [1.39, 3.87, 31.01], [3.91, 1.16, 30.91], [2.32, 5.54, 32.2], [2.62, 5.27, 6.85], [1.22, 6.8, 7.11], [4.03, 9.0, 7.11], [5.26, 5.27, 8.44], [2.63, 7.9, 8.48], [1.36, 9.19, 9.84], [3.9, 6.61, 9.84], [0.0, 7.89, 11.11], [2.63, 5.27, 11.14], [3.99, 9.25, 12.43], [1.28, 6.54, 12.43], [2.63, 7.89, 13.78], [0.0, 5.26, 13.78], [3.99, 6.54, 15.13], [1.28, 9.25, 15.13], [2.63, 5.26, 16.42], [0.0, 7.89, 16.42], [1.36, 6.62, 17.72], [3.91, 9.17, 17.72], [0.0, 5.26, 19.07], [2.63, 7.89, 19.07], [1.36, 9.17, 20.42], [3.91, 6.62, 20.42], [0.0, 7.89, 21.71], [2.63, 5.26, 21.71], [3.99, 9.25, 23.01], [1.28, 6.54, 23.01], [2.63, 7.89, 24.36], [0.0, 5.26, 24.36], [3.99, 6.54, 25.71], [1.28, 9.25, 25.71], [2.64, 5.25, 27.02], [0.0, 7.89, 27.02], [1.31, 6.57, 28.34], [3.87, 9.15, 28.32], [5.23, 5.33, 29.82], [2.52, 7.91, 29.67], [1.21, 9.25, 31.0], [3.96, 6.89, 31.21], [2.87, 10.33, 32.11], [2.62, 10.53, 6.85], [1.22, 12.06, 7.11], [4.03, 14.26, 7.11], [5.26, 10.53, 8.44], [2.63, 13.16, 8.48], [1.36, 14.45, 9.84], [3.9, 11.87, 9.84], [0.0, 13.16, 11.11], [2.63, 10.53, 11.14], [3.99, 14.51, 12.43], [1.28, 11.8, 12.43], [2.63, 13.16, 13.78], [0.0, 10.52, 13.78], [3.99, 11.8, 15.13], [1.28, 14.51, 15.13], [2.63, 10.52, 16.42], [0.0, 13.16, 16.42], [1.36, 11.88, 17.72], [3.91, 14.43, 17.72], [0.0, 10.52, 19.07], [2.63, 13.16, 19.07], [1.36, 14.43, 20.42], [3.91, 11.88, 20.42], [0.0, 13.16, 21.71], [2.63, 10.52, 21.71], [3.99, 14.51, 23.01], [1.28, 11.8, 23.01], [2.63, 13.16, 24.36], [0.0, 10.52, 24.36], [3.99, 11.8, 25.71], [1.28, 14.51, 25.71], [2.66, 10.5, 26.97], [5.26, 13.16, 26.98], [1.36, 11.86, 28.24], [3.92, 14.42, 28.3], [5.22, 10.57, 29.57], [2.62, 13.12, 29.6], [1.31, 14.27, 31.05], [3.94, 11.94, 31.0], [3.05, 15.2, 32.35], [0.01, 3.29, 43.55], [3.03, 1.32, 42.62], [0.46, 1.32, 41.81], [4.17, 3.29, 41.1], [1.6, 3.29, 40.62], [4.47, 1.32, 39.45], [3.07, 3.29, 38.57], [1.65, 5.27, 37.75], [4.56, 3.29, 36.64], [1.95, 3.3, 35.99], [0.44, 5.27, 35.42], [3.0, 1.3, 34.75], [0.51, 3.33, 33.69], [4.58, 1.31, 32.91], [0.01, 7.24, 43.55], [3.03, 5.27, 42.62], [0.46, 5.26, 41.81], [4.17, 7.24, 41.1], [1.6, 7.24, 40.62], [4.47, 5.26, 39.45], [3.07, 7.24, 38.57], [1.66, 9.25, 37.7], [4.61, 7.28, 36.59], [2.08, 7.26, 36.06], [0.49, 9.21, 35.29], [3.15, 5.22, 34.71], [1.02, 7.2, 33.76], [4.81, 5.49, 32.77], [0.01, 11.19, 43.55], [3.03, 9.21, 42.62], [0.46, 9.21, 41.81], [4.17, 11.19, 41.1], [1.6, 11.18, 40.62], [4.47, 9.21, 39.45], [3.07, 11.18, 38.57], [1.65, 13.12, 37.69], [4.58, 11.18, 36.51], [2.05, 11.18, 35.87], [0.47, 13.11, 35.23], [3.23, 9.23, 34.5], [0.74, 11.12, 33.52], [4.85, 8.8, 32.51], [0.01, 15.13, 43.55], [3.03, 13.16, 42.62], [0.46, 13.16, 41.81], [4.17, 15.13, 41.1], [1.6, 15.13, 40.62], [4.47, 13.16, 39.45], [3.07, 15.13, 38.57], [1.63, 1.31, 37.74], [4.55, 15.05, 36.59], [1.96, 15.09, 36.04], [0.37, 1.32, 35.38], [3.16, 13.21, 34.47], [0.65, 15.19, 33.73], [4.89, 13.24, 32.52]], "relaxed_positions_A": [[2.62, 0.0, 6.85], [1.22, 1.54, 7.11], [4.03, 3.74, 7.11], [5.26, 0.0, 8.44], [2.63, 2.63, 8.48], [1.36, 3.93, 9.84], [3.9, 1.35, 9.84], [0.0, 2.63, 11.11], [2.63, 0.0, 11.14], [3.99, 3.99, 12.43], [1.28, 1.28, 12.43], [2.63, 2.63, 13.78], [0.0, 0.0, 13.78], [3.99, 1.28, 15.13], [1.28, 3.99, 15.13], [2.63, 0.0, 16.42], [0.0, 2.63, 16.42], [1.36, 1.36, 17.72], [3.91, 3.91, 17.72], [0.0, 0.0, 19.07], [2.63, 2.63, 19.07], [1.36, 3.91, 20.42], [3.91, 1.36, 20.42], [0.0, 2.63, 21.71], [2.63, 0.0, 21.71], [3.99, 3.99, 23.01], [1.28, 1.28, 23.01], [2.63, 2.63, 24.36], [0.0, 0.0, 24.36], [3.99, 1.28, 25.71], [1.28, 3.99, 25.71], [2.65, 15.77, 27.0], [5.26, 2.64, 27.02], [1.4, 1.37, 28.28], [3.97, 3.97, 28.34], [0.13, 15.73, 29.62], [2.71, 2.63, 29.64], [1.41, 3.89, 31.0], [3.93, 1.17, 30.91], [2.37, 5.52, 32.19], [2.62, 5.27, 6.85], [1.22, 6.8, 7.11], [4.03, 9.0, 7.11], [5.26, 5.27, 8.44], [2.63, 7.9, 8.48], [1.36, 9.19, 9.84], [3.9, 6.61, 9.84], [0.0, 7.89, 11.11], [2.63, 5.27, 11.14], [3.99, 9.25, 12.43], [1.28, 6.54, 12.43], [2.63, 7.89, 13.78], [0.0, 5.26, 13.78], [3.99, 6.54, 15.13], [1.28, 9.25, 15.13], [2.63, 5.26, 16.42], [0.0, 7.89, 16.42], [1.36, 6.62, 17.72], [3.91, 9.17, 17.72], [0.0, 5.26, 19.07], [2.63, 7.89, 19.07], [1.36, 9.17, 20.42], [3.91, 6.62, 20.42], [0.0, 7.89, 21.71], [2.63, 5.26, 21.71], [3.99, 9.25, 23.01], [1.28, 6.54, 23.01], [2.63, 7.89, 24.36], [0.0, 5.26, 24.36], [3.99, 6.54, 25.71], [1.28, 9.25, 25.71], [2.63, 5.26, 27.02], [-0.02, 7.91, 27.03], [1.3, 6.58, 28.31], [3.85, 9.17, 28.33], [5.23, 5.34, 29.8], [2.52, 7.89, 29.7], [1.2, 9.27, 31.02], [4.01, 6.86, 31.24], [2.9, 10.3, 32.1], [2.62, 10.53, 6.85], [1.22, 12.06, 7.11], [4.03, 14.26, 7.11], [5.26, 10.53, 8.44], [2.63, 13.16, 8.48], [1.36, 14.45, 9.84], [3.9, 11.87, 9.84], [0.0, 13.16, 11.11], [2.63, 10.53, 11.14], [3.99, 14.51, 12.43], [1.28, 11.8, 12.43], [2.63, 13.16, 13.78], [0.0, 10.52, 13.78], [3.99, 11.8, 15.13], [1.28, 14.51, 15.13], [2.63, 10.52, 16.42], [0.0, 13.16, 16.42], [1.36, 11.88, 17.72], [3.91, 14.43, 17.72], [0.0, 10.52, 19.07], [2.63, 13.16, 19.07], [1.36, 14.43, 20.42], [3.91, 11.88, 20.42], [0.0, 13.16, 21.71], [2.63, 10.52, 21.71], [3.99, 14.51, 23.01], [1.28, 11.8, 23.01], [2.63, 13.16, 24.36], [0.0, 10.52, 24.36], [3.99, 11.8, 25.71], [1.28, 14.51, 25.71], [2.65, 10.51, 26.97], [5.26, 13.15, 26.98], [1.36, 11.86, 28.24], [3.94, 14.43, 28.29], [5.21, 10.58, 29.59], [2.62, 13.13, 29.6], [1.33, 14.29, 31.04], [3.94, 11.95, 31.01], [3.06, 15.23, 32.35], [-0.03, 3.29, 43.59], [2.99, 1.32, 42.66], [0.42, 1.32, 41.85], [4.14, 3.29, 41.14], [1.56, 3.29, 40.66], [4.43, 1.32, 39.49], [3.03, 3.29, 38.61], [1.62, 5.27, 37.79], [4.54, 3.28, 36.68], [1.94, 3.29, 36.03], [0.43, 5.27, 35.45], [2.98, 1.28, 34.75], [0.54, 3.34, 33.72], [4.59, 1.33, 32.93], [-0.03, 7.24, 43.59], [2.99, 5.26, 42.66], [0.42, 5.26, 41.85], [4.14, 7.24, 41.14], [1.56, 7.24, 40.66], [4.43, 5.26, 39.49], [3.03, 7.24, 38.61], [1.62, 9.25, 37.75], [4.58, 7.28, 36.62], [2.05, 7.26, 36.11], [0.49, 9.22, 35.32], [3.15, 5.21, 34.75], [1.09, 7.21, 33.78], [4.83, 5.52, 32.85], [-0.03, 11.19, 43.59], [2.99, 9.21, 42.66], [0.42, 9.21, 41.85], [4.14, 11.19, 41.14], [1.56, 11.18, 40.66], [4.43, 9.21, 39.49], [3.03, 11.18, 38.61], [1.61, 13.12, 37.74], [4.55, 11.2, 36.55], [2.03, 11.18, 35.94], [0.46, 13.13, 35.23], [3.23, 9.25, 34.52], [0.73, 11.11, 33.55], [4.86, 8.76, 32.52], [-0.03, 15.13, 43.59], [2.99, 13.16, 42.66], [0.42, 13.16, 41.85], [4.14, 15.13, 41.14], [1.56, 15.13, 40.66], [4.43, 13.16, 39.49], [3.03, 15.13, 38.61], [1.6, 1.31, 37.78], [4.51, 15.07, 36.62], [1.92, 15.1, 36.11], [0.34, 1.32, 35.41], [3.13, 13.22, 34.51], [0.67, 15.21, 33.73], [4.86, 13.21, 32.57]], "largest_force_eV_per_A": 0.026}, "notes_on_the_results": {"warnings": ["Cu₂ZnGeS₄'s bare levels, and so the dipole, are those of its partly filled plane, and may be far from a real surface's. So may the line-up, where the crystals hardly bond.", "Alone, the slab of Ni₃Sn₄ has rearranged, moving an atom of Ni by 2.5 Å. Its bare levels are that slab's, and the work is measured against it.", "The joined cell is the search's own, and wasn't started again from the lower bare film, so it may not be the lowest. A lower one would have a higher work, and could have another line-up and dipole.", "The comparison with measurements had each search's own bare slabs and joined cell, so it doesn't test a work that is found this way."]}, "run_times": ["structure search with the learned potential PET-MAD and D3 (176 atoms): 391 s on 16 vCPUs (AMD EPYC).", "r²SCAN+rVV10 potentials and edges of a bulk crystal in our DFT code (8 atoms): 7 s on 16 vCPUs (AMD EPYC).", "HSE06 band edges of a bulk crystal in our DFT code (8 atoms): 18 s on 16 vCPUs (AMD EPYC).", "r²SCAN+rVV10 relaxation of a slab in our DFT code, 7 runs (56 to 176 atoms): 144 to 1,440 s each on 16 vCPUs (AMD EPYC, Intel Xeon).", "r²SCAN+rVV10 single point of a slab in our DFT code, 3 runs (176 atoms): 190 to 325 s each on 60 vCPUs (AMD EPYC, Intel Xeon).", "r²SCAN+rVV10 single point of a slab in our DFT code, 4 runs (56 to 120 atoms): 49 to 240 s each on 16 vCPUs (AMD EPYC).", "r²SCAN+rVV10 relaxation of the film that starts from the table's slab in our DFT code (56 atoms): 173 s on 16 vCPUs (Intel Xeon).", "r²SCAN+rVV10 single point of the film that starts from the table's slab in our DFT code (56 atoms): 93 s on 16 vCPUs (Intel Xeon).", "HSE06 band edges of Cu₂ZnGeS₄, at listed points and over the zone, in our DFT code (8 atoms): 19 s on 16 vCPUs (Intel Xeon)."]}